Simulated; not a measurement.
{"film": "amorphous In–Ga–Zn oxide (In:Ga:Zn = 3:2:1)", "defect": "an added O₂ molecule", "series": "O₂ molecules in amorphous In–Ga–Zn oxide (In:Ga:Zn = 3:2:1), from site to site", "method": "Plane-wave PAW DFT in our DFT code, at the one k-point (¼, ¼, ¼) and at the film's own fixed lattice. r²SCAN found the structures, with the middle of a smooth cutoff at 330 eV in the searches and then at 540 eV. HSE06, DD-PBE0 and HISS are single points at those structures, at 510 eV. DD-PBE0 has 1/ε∞ = 0.267 of exact exchange, by the film's calculated ε∞, and HISS is a double range-separated hybrid. An even number of electrons was relaxed without spin, and then tested for a lower magnetic state in r²SCAN, but not in the hybrids. \"HSE06, relaxed\" is no single point, but has each structure converged again in HSE06. At each charge DFT relaxed starting structures about the site. Where a first round of those gave a form of the wanted sort, with an even number of electrons, a learned potential proposed more. The lowest form of that sort was taken, which needn't be the lowest in the cell. Where hops were searched, it then settled, step by step, into any lower minimum that it reaches with its charge kept, either over less than 0.2 eV or, if that minimum is no hop away, by a way no higher than its lowest hop. The film wasn't annealed about it. The two added O stay bonded: as a molecule at 0, a superoxide at −1 and a peroxide at −2. Unlike other even forms, the molecule was relaxed with spin, as a triplet, and has to keep at least 1.4 of its spin of 2 on its own atoms. Two separate added O may lie lower, and so may the charge −4, as two oxide ions. The first starts lay within about 3.5 Å of the chosen O, and were followed wherever they relaxed to. No dispersion correction was added, which would lower a molecule's energy in the film. Its turning and rattling are treated as harmonic vibrations, which is crude in a wide void. A hop moves the defect by over 1.5 Å, or changes which anions are bonded to each other. It keeps its charge all the way, and in r²SCAN has a barrier back of at least 0.15 eV. Ways on which the charge leaves for a band weren't aimed at, and don't count. A hop may only cross the void that it's in, and leaving that can take several times as much, so the lowest doesn't show how mobile it is. It starts beside its cell's widest void, so the barriers to leaving that are probably higher than those between narrower places. Only the triplet's moves to other voids were aimed at, and at most sites only to those in which the molecule has at least 1.6 of its spin. That shuts out narrow voids, and any where it shares its spin with the film's O. A way counts if it keeps 1.4 at every minimum, though it may have less at a saddle. Splitting, or bonding to the film's O as a singlet, may be easier. A hop's barrier is r²SCAN's highest saddle over the start, with no zero-point energy or correction for images. Where it has several, those within 0.1 eV of that one were tested too, and some lower ones, as where its prefactor is large. Its rate adds the waiting time over any of them that lengthens the wait by a quarter or more in some method. An untested one may still be the slowest. A rate is along that one way, and counts no time in any minimum but the start. A hop's end may fall further. A single hop may be undone, so these aren't the activation energies of diffusion. Climbing-image nudged elastic bands (NEBs) ran towards the likeliest neighbouring minima. A saddle was sought at each hump, and any that converged was relaxed down both sides, until saddles, or NEBs with no hump, joined the two ends, or a few rounds had run. The lowest hops found are given, with each sort of end in turn. Rates are from harmonic transition-state theory with quantum modes and no thermal expansion, times Skodje and Truhlar's tunnelling factor for a parabolic barrier. A prefactor is one saddle's rate divided by exp(−barrier/kT), so it includes the zero-point energy, which the barrier leaves out. Every method's rate has r²SCAN's prefactor, in which any other mode within 15 cm⁻¹ of zero counts as 15. The modes are the whole cell's, at the lower cutoff. Structures and charges are r²SCAN's. A way that was still unjoined after a few rounds of NEBs was dropped, unless those put it under every joined hop, in which case more were run. In, Ga and Zn count as bonded to O, F or N within 2.65, 2.35 and 2.5 Å, and to Cl within 0.35 more. Two anions are bonded within 2.1 Å, or 2.3 with Cl. A metal's count of O leaves out an added O₂. Its bond to O is broken or made if it passes that length by 0.15 Å on both sides.", "film's_making": "The film is modelled by 8 cubic, periodic and stoichiometric cells of 174 atoms, with no surface and no hydrogen of their own. A learned potential cooled each from a melt, at 10 K/ps from 1,900 to 700 K, at no pressure. r²SCAN relaxed the cells to zero pressure, though a cube keeps a shear stress of about 1 GPa, and aged them: it put a vacancy (neutral, and +2) or a proton at each O, or a hydride beside each metal atom, relaxed, undid that and relaxed again, and kept any form that was over 0.04 eV lower with no O–O or metal–metal bond. A wider search can still find lower ones. A sputtered or ALD film isn't made so, and its structure may differ.", "known_errors": "At 14 sites of seven such defects in two compositions, r²SCAN's search was repeated with about twice the starts and paths. Two, of F and Cl in an O's place, found lower starts and hadn't ended. Of the others' 14 lowest barriers, eight stayed within 0.05 eV, and six fell, by 3 to 23%, so a lower hop is often missed. Converged again in cells four times as large, in r²SCAN at the lower cutoff, 13 barriers moved by 0.06 eV (root mean square; 4% of their mean), and one of them by about 20%. Another, which moves 26 atoms, didn't converge there. At the same structures, 94 r²SCAN barriers, none of them O₂'s, differed in VASP by 0.05 eV (root mean square; 4% of their mean), and the oxide ion's by 9%. Against the RPA at the same structures, 131 barriers of F, Cl, N₂ and the oxide ion differed by 8% in r²SCAN, 4% in HSE06, 5% in DD-PBE0 and 14% in HISS (root mean squares, over their mean of 1.3 eV). These defects' prefactors weren't tested, and nor was the harmonic approximation.", "lab_check": "We know of no measured barrier or rate that is surely this defect's, so these values are unchecked.", "cell": {"atoms": "In36 Ga24 Zn12 O102", "side_Å": 13.03, "film's_density_g/cm³": 6.15}, "site": "cell 4, site 107, an O that was chosen beside its cell's widest void", "charges": [{"charge": "0", "start": {"it_is": "a triplet O₂ molecule", "bonds": ["O–O at 1.214 Å"], "its_anions": [{"atom": "O", "its_metals_(and_how_many_O_each_has)": "In at 2.63 Å (5 O)", "Bader_charge_e": -0.11, "spin": 0.86}, {"atom": "O", "its_metals_(and_how_many_O_each_has)": "none", "Bader_charge_e": -0.05, "spin": 0.91}]}, "other_charges'_lowest_forms,_with_electrons_at_the_conduction_edge": {"−1": {"away_Å": 0.3, "over_this_start,_with_that_move_but_no_barrier_eV": {"r²SCAN": -0.66, "HSE06": -1.01, "DD-PBE0": -1.39, "HISS": -1.61, "HSE06, relaxed": -1.06}}, "−2": {"away_Å": 0.7, "over_this_start,_with_that_move_but_no_barrier_eV": {"r²SCAN": -0.64, "HSE06": -1.15, "DD-PBE0": -1.9, "HISS": -2.2, "HSE06, relaxed": -1.27}}}, "search": "12 relaxations at neighbouring places, 7 NEBs and 8 saddles, some of which may be the same", "hops": [{"hop": "O₂ moves to another place", "its_move_Å": 4.94, "saddles_on_the_way": 1, "film's_change": {"furthest_move": "O by 5.01 Å", "move_over_0.5_Å": "3 O and 1 Zn", "bonds_broken": "1 Zn–O"}, "saddle": {"its_unstable_mode_moves_most": "O", "bonds": ["O–O at 1.237 Å"], "its_anions": [{"atom": "O", "its_metals_(and_how_many_O_each_has)": "In at 2.38 Å (4 O)", "Bader_charge_e": -0.18, "spin": 0.78}, {"atom": "O", "its_metals_(and_how_many_O_each_has)": "In at 2.65 Å (4 O)", "Bader_charge_e": -0.05, "spin": 0.91}], "moving_O's_metals": "In at 2.38 Å (4 O)", "atoms_within_3.5_Å_of_the_moving_O_xyz": "O 0.00 0.00 0.00; O 0.42 -0.40 1.09; O 1.32 1.85 0.63; In -1.91 -1.38 0.30; O -1.04 -1.76 -1.57; O -2.21 0.55 1.28; O 0.88 -2.52 0.33; In 2.75 0.40 -0.36; O 1.91 -0.86 -1.87; Ga 0.75 -2.27 -1.50; In -0.33 1.96 2.03; Ga 0.81 3.13 -0.73; O 2.10 1.91 -1.84; O -1.42 -2.33 2.07", "imaginary_wavenumber_cm⁻¹": 81}, "end": {"it_is": "a triplet O₂ molecule", "bonds": ["O–O at 1.214 Å"], "its_anions": [{"atom": "O", "its_metals_(and_how_many_O_each_has)": "none", "Bader_charge_e": -0.05, "spin": 0.94}, {"atom": "O", "its_metals_(and_how_many_O_each_has)": "Zn at 2.29 Å (3 O)", "Bader_charge_e": -0.12, "spin": 0.81}]}, "end_over_the_start_eV": {"r²SCAN": 0.78, "HSE06": 0.69, "DD-PBE0": 0.67, "HISS": 0.5, "HSE06, relaxed": 0.72}, "barrier_eV": {"r²SCAN": 1.72, "HSE06": 1.7, "DD-PBE0": 1.68, "HISS": 1.6, "HSE06, relaxed": 1.7}, "barrier's_range_across_methods": {"eV": 0.13, "percent_of_their_mean": 8}, "zero-point_change_eV": 0.07, "rates": {"100 °C": {"prefactor_THz": 0.31, "log10_of_the_rate_per_second": {"r²SCAN": -11.8, "HSE06": -11.4, "DD-PBE0": -11.2, "HISS": -10.1, "HSE06, relaxed": -11.5}, "range_in_decades": 1.7}, "250 °C": {"prefactor_THz": 0.42, "log10_of_the_rate_per_second": {"r²SCAN": -5.0, "HSE06": -4.7, "DD-PBE0": -4.6, "HISS": -3.8, "HSE06, relaxed": -4.7}, "range_in_decades": 1.2}, "400 °C": {"prefactor_THz": 0.48, "log10_of_the_rate_per_second": {"r²SCAN": -1.2, "HSE06": -1.0, "DD-PBE0": -0.9, "HISS": -0.3, "HSE06, relaxed": -1.0}, "range_in_decades": 0.9}}}], "barriers_of_the_other_hops_that_were_found,_in_r²SCAN_at_the_lower_cutoff_eV": [2.51], "notes": ["In r²SCAN, HSE06, DD-PBE0, HISS and relaxed HSE06, another charge's lowest form lies under the top of every hop that was found, so it may sooner change its charge in a film that has free electrons. Doing so in place may take more."]}], "note_on_the_runs": "A run of rough relaxations has up to four, with the time of all and the steps of the longest.", "run_times": ["rough r²SCAN relaxations of a search, in our DFT code, 3 runs (176 atoms): 982 to 1,294 s each on 8 vCPUs (AMD EPYC 9755).", "rough r²SCAN bands, with their saddles and descents, in our DFT code, 7 runs (176 atoms): 1,844 to 18,292 s each on 8 vCPUs (AMD EPYC 9755, Intel Xeon).", "r²SCAN saddle search and single point, in our DFT code (176 atoms): 508 s on 16 vCPUs (AMD EPYC).", "single points in HSE06, DD-PBE0, HISS, with the search for lower states, in our DFT code, 2 runs (176 atoms): 179 to 203 s each on one H100.", "HSE06 saddle search and single point, in our DFT code (176 atoms): 97 s on one H100.", "r²SCAN relaxation and single point, in our DFT code (176 atoms): 435 s on 16 vCPUs (AMD EPYC).", "HSE06 relaxation and single point, in our DFT code (176 atoms): 70 s on one H100.", "the whole cell's rough r²SCAN force constants, by finite differences, in our DFT code, 2 runs (176 atoms): 352 to 355 s each on one H100."]}